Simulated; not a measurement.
{"reaction": "RuF5 + N2H4 → Ru(NH2NH)F4 + HF", "what": "Protolysis in the gas: the NH2NH of N2H4 takes the place of F on Ru, and that leaves with its H.", "about": "One reaction of two uncharged molecules in the gas. The first is a precursor for atomic layer or chemical vapour deposition, a fragment of one or the product of its earlier exchanges, and the other a co-reactant, etchant, by-product or radical that it may meet. Such reactions run where doses overlap, and are only analogues of those on a surface. The reaction was listed by rule, so the same pair may react faster in another way, and its molecules may never have been made. Each is taken as a monomer, though some, such as BH3 and many of Al's, dimerise. Formulas show which atoms are joined, and no multiple bonds.", "method": {"program": "PySCF 2.15.1, in Gaussian basis sets with density fitting. Elements beyond Kr have scalar-relativistic core potentials, and lighter ones no relativity.", "search": "The learned potential OrbMol-v2 searched each molecule's shapes, conformers and spins. It sought the path from random guesses with the bonds half made, and by drawing the free molecules together, and followed each saddle down on both sides. Isomers of one complex are taken to interconvert freely.", "structures": "The lowest few forms of each molecule and the lowest path's saddles were relaxed in ωB97X-D3(BJ), in def2-TZVP with def2-SVP on C and H. So were that path's intermediates, and the reactants' complex and the deepest one where the potential binds them by over 34 kJ/mol, in one whole spin. That functional also gave the harmonic vibrations (by finite differences), the dipoles, the Mayer bond orders and the Hirshfeld charges, whose free atoms are spherical, spin-restricted Hartree–Fock ones.", "energies": "Single points on those structures in def2-TZVPD, with no counterpoise correction. ωB97M-V is the main method, and each molecule has the spin that is lowest in it. Open shells are unrestricted, and so is a singlet saddle, pair's complex or molecule with a partly filled d shell, where ωB97X-D3(BJ) finds that lower. Those states were tested for stability only in that functional, from which the others start. The d⁰ molecules of Cr, Ru and Os were tested too, unless a doubt says otherwise, but are taken as open shells only where all four functionals prefer that by 8 kJ/mol or more, since exact exchange favours it. Other singlet molecules are restricted and untested. r²SCAN has no exact exchange, and usually puts barriers too low. Spin–orbit coupling is left out, but for the levels of free O, OH and halogen atoms, which are from separate first-order PBE0 runs in our DFT code.", "thermal_terms": "Ideal gases at 1 bar, of rigid rotors with unscaled harmonic vibrations, each in one conformer. The entropy of modes under about 100 cm⁻¹ is damped by Grimme's formula. All the methods share these terms.", "rates": "Transition-state theory from the free reactants over each saddle, with Eckart's tunnelling. That is in series with their meeting, as hard spheres 5 Å across, and with the products' parting, by detailed balance with such a meeting (or for a single product, with its falling apart at kT/h). They're forward rates, in the limit of high pressure, with any complex in a steady state. An error of 10 kJ/mol changes one eightfold at 300 °C. The shared entropies' error can be tenfold too, and isn't in the spread."}, "known_errors": ["Against measurements on small molecules, ωB97M-V missed three of our five marks. Its reaction enthalpies are off by 7 kJ/mol on average (8%) in 27 cases with no transition metal, which passed, and by 20 (24%) in 14 with one, which missed. Its 16 rates of abstraction are off threefold on average, which passed. Its 12 other rates are off twentyfold, and their changes between like cases by 106%, which missed. The worst are its only two of transition metals: Ti(NMe2)4 with NH3 is ten million times too slow, for no known reason, and Fe(CO)4 with H2, which changes spin, 20,000 times too fast. Its 20 activation energies are off by 7 kJ/mol (42%), which missed. In that order CCSD(T), which lacks that Ti case, is off by 6%, 16%, elevenfold, eightfold and 21%. Four more cases have no calculated rate. Nearly all the rates are of silanes and germanes, and none is of Mo, W, Ru, Rh or Ir, nor of an exchange between centres, a silylation, an addition to an oxo or a transfer of O.", "In 47 random cases with a rate, most of them small, a separate search from other random starts gave one over ten times higher in 1 (2%), by 300,000 times, and over ten times lower in 2.", "DFT refines only the potential's lowest saddle for a stage, unless that fails. "], "molecules": {"RuF5": {"spin": "quartet", "reacting_bonds": ["Ru–F 1.83 Å, order 0.89"], "charges_e": ["Ru +1.02"], "dipole_D": 0.68, "symmetry_number": 4}, "N2H4": {"spin": "singlet", "reacting_bonds": ["H–N 1.02 Å, order 0.99"], "dipole_D": 2.04, "symmetry_number": 2}, "Ru(NH2NH)F4": {"spin": "doublet", "reacting_bonds": ["Ru–N 1.84 Å, order 1.03; summed over that group's 2 donor atoms, 1.13"], "charges_e": ["Ru +0.79"], "dipole_D": 7.45, "symmetry_number": 1}, "HF": {"spin": "singlet", "reacting_bonds": ["H–F 0.93 Å, order 0.97"], "dipole_D": 1.9, "symmetry_number": 1}}, "reaction_enthalpy_at_298_K_kJ_mol": {"ωB97M-V": -196.3, "PW6B95-D3(BJ)": -195.3, "PBE0-D3(BJ)": -185.1, "r²SCAN-D4": -150.5, "range": "45.8 kJ/mol, 25% of their mean size", "signs": "agree"}, "of_which_zero_point_kJ_mol": -10.5, "reaction_entropy_at_298_K_J_mol_K": -16.3, "ωB97M-V_reaction_free_energy_at_1_bar_kJ_mol": {"100 °C": -190.0, "200 °C": -188.4, "300 °C": -187.0, "400 °C": -185.9}, "paths": [{"whole_spin": "doublet", "tries": 264, "path": "The lowest found. A lower one may exist.", "stages": [{"saddle_between": "the reactants' complex and the products' complex, by descents in DFT", "imaginary_mode_cm-1": "770i", "enthalpy_over_the_free_reactants_at_298_K_kJ_mol": {"ωB97M-V": -107.7, "PW6B95-D3(BJ)": -107.6, "PBE0-D3(BJ)": -99.7, "r²SCAN-D4": -93.1, "range": "14.6 kJ/mol, 14% of their mean size", "signs": "agree"}, "of_which_zero_point_kJ_mol": 0.6, "entropy_at_298_K_J_mol_K": -187.1, "parting": ["Ru–F 2.05 Å, order 0.52", "H–N 1.15 Å, order 0.63"], "forming": ["Ru–N 2.01 Å, order 0.71; summed over that group's 2 donor atoms, 1.35", "H–F 1.34 Å, order 0.31"], "charge_on_the_first_reactants_atoms_e": -0.62, "spin_on_them": 1.07, "structure_Å": "Ru 0.00 0.00 0.00; F -0.77 1.43 -0.93; F -1.02 0.36 1.48; F 1.29 1.10 0.80; F 0.98 -1.62 0.79; F -1.44 -1.12 -0.48; N 0.81 -1.16 -1.44; H 0.19 -1.40 -2.21; H 1.11 -1.79 -0.53; N 1.42 0.06 -1.47; H 1.18 0.68 -2.25; H 2.37 0.11 -1.11"}]}, {"whole_spin": "quartet", "tries": 280, "path": "The lowest found. A lower one may exist.", "stages": [{"saddle_between": "the reactants' complex and the products' complex, by descents in DFT", "imaginary_mode_cm-1": "116i", "enthalpy_over_the_free_reactants_at_298_K_kJ_mol": {"ωB97M-V": -119.3, "PW6B95-D3(BJ)": -107.4, "PBE0-D3(BJ)": -100.1, "r²SCAN-D4": -66.8, "range": "52.5 kJ/mol, 53% of their mean size", "signs": "agree"}, "of_which_zero_point_kJ_mol": -6.2, "entropy_at_298_K_J_mol_K": -151.9, "parting": ["Ru–F 2.11 Å, order 0.35", "H–N 1.40 Å, order 0.30"], "forming": ["Ru–N 2.82 Å, order 0.13", "H–F 1.06 Å, order 0.66"], "charge_on_the_first_reactants_atoms_e": -0.46, "spin_on_them": 2.04, "structure_Å": "Ru 0.00 0.00 0.00; F 1.13 -0.14 -1.46; F -1.29 0.39 1.62; F 1.30 0.91 1.01; F 0.35 -1.69 0.61; F -1.50 -0.34 -0.99; N -1.08 2.55 0.54; H -1.77 3.07 0.01; H -1.34 1.40 1.30; N -0.03 3.30 0.84; H 0.12 4.17 0.36; H 0.77 2.77 1.20"}], "lowest_complexes_found": [{"what": "the products' complex", "enthalpy_over_the_free_reactants_at_298_K_kJ_mol": {"ωB97M-V": -211.1, "PW6B95-D3(BJ)": -207.5, "PBE0-D3(BJ)": -207.4, "r²SCAN-D4": -191.7, "range": "19.4 kJ/mol, 9% of their mean size", "signs": "agree"}, "entropy_at_298_K_J_mol_K": -133.8, "parting": ["Ru–F 3.72 Å, order 0.00", "H–N 2.91 Å, order 0.00"], "forming": ["Ru–N 2.20 Å, order 0.64; summed over that group's 2 donor atoms, 0.76", "H–F 0.96 Å, order 0.87"], "charge_on_the_first_reactants_atoms_e": -0.47, "spin_on_them": 3.49}, {"what": "the reactants' complex", "enthalpy_over_the_free_reactants_at_298_K_kJ_mol": {"ωB97M-V": -177.1, "PW6B95-D3(BJ)": -161.5, "PBE0-D3(BJ)": -166.6, "r²SCAN-D4": -143.6, "range": "33.5 kJ/mol, 21% of their mean size", "signs": "agree"}, "entropy_at_298_K_J_mol_K": -130.9, "parting": ["Ru–F 2.08 Å, order 0.48", "H–N 1.08 Å, order 0.79"], "forming": ["Ru–N 3.65 Å, order 0.00", "H–F 1.44 Å, order 0.22"], "charge_on_the_first_reactants_atoms_e": -0.58, "spin_on_them": 3.99}]}], "rates": {"whole_spin": "quartet", "°C": [100, 200, 300, 400], "log10_rate_constant_cm3_per_molecule_and_s": {"ωB97M-V": [-9.4, -9.3, -9.3, -9.2], "PW6B95-D3(BJ)": [-9.4, -9.3, -9.3, -9.2], "PBE0-D3(BJ)": [-9.4, -9.3, -9.3, -9.2], "r²SCAN-D4": [-9.4, -9.3, -9.3, -9.4], "range": [0.0, 0.0, 0.0, 0.2]}, "ωB97M-V_log10_chance_per_collision": [0.0, 0.0, 0.0, 0.0], "ωB97M-V_limited_at_300_°C_by": "the reactants' meeting, so this is only a ceiling, and the need to line up can make the real rate far lower", "ωB97M-V_tunnelling_factor_at_the_highest_saddle": [1.0, 1.0, 1.0, 1.0]}, "doubts": ["Some of these results are doubtful; see the notes after them."], "notes_on_the_results": {"doubts": ["Ru(NH2NH)F4 mixes spins (⟨S²⟩ is 1.32 in ωB97M-V, for 0.75), so one determinant describes it poorly, and nothing was projected out.", "A complex mixes spins (⟨S²⟩ is 4.19 in ωB97M-V, for 3.75), so one determinant describes it poorly, and nothing was projected out.", "A complex mixes spins (⟨S²⟩ is 4.76 in ωB97M-V, for 3.75), so one determinant describes it poorly, and nothing was projected out.", "The rate is the quartet path's, which the products in their lowest spins can reach only by a change of spin. That crossing wasn't calculated, and can make it far slower, unless they can first form in that spin at little cost.", "Its highest saddle lies below the free reactants in electronic energy, where transition-state theory overstates the rate. No barrier was sought on the way into the complex before it."]}, "run_times": ["search over shapes, conformers and spins, with the learned potential OrbMol-v2, 4 runs (2 to 10 atoms): 12 to 67 s each on 4 vCPUs (AMD EPYC, Intel Xeon).", "ωB97X-D3(BJ) relaxations and vibrations, and single points in four functionals, in PySCF (6 atoms): 4,537 s on 16 vCPUs (AMD EPYC).", "ωB97X-D3(BJ) relaxations and vibrations, and single points in four functionals, in PySCF, 2 runs (2 to 6 atoms): 10 to 35 s each on 4 vCPUs (AMD EPYC).", "ωB97X-D3(BJ) relaxations and vibrations, and single points in four functionals, in PySCF (10 atoms): 2,193 s on 8 vCPUs (AMD EPYC).", "search for a reaction's path, with the learned potential OrbMol-v2, 4 runs (12 atoms): 248 to 623 s each on 16 vCPUs (AMD EPYC, Intel Xeon).", "ωB97X-D3(BJ) saddle search and vibrations, and single points in four functionals, in PySCF, 2 runs (12 atoms): 2,833 to 6,678 s each on 8 vCPUs (AMD EPYC).", "ωB97X-D3(BJ) relaxation of a complex, its vibrations, and single points in four functionals, in PySCF, 2 runs (12 atoms): 1,899 to 3,946 s each on 8 vCPUs (AMD EPYC, Intel Xeon)."]}